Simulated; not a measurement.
{"formula": "RbNbSi3O9", "space_group": "P-6c2", "property": "band gap", "method": {"name": "HSE06, without phonons or spin–orbit coupling, but for the values that name the coupling", "program": "dft"}, "structure": {"cell": {"a": 6.863, "c": 9.859}, "sites": [["Rb", "2a", 0, 0, 0], ["Nb", "2c", "1/3", "2/3", 0], ["Si", "6k", 0.4588, 0.0528, 0.25], ["O", "6k", 0.4196, 0.2694, 0.25], ["O", "12l", 0.094, 0.4372, 0.1157]], "relaxed_in": "r²SCAN", "starting_structure": "a guess, made by putting other elements into another crystal's structure, and relaxing or resizing it with learned potentials"}, "values": {"band_gap_eV": 5.14, "gap_type": "direct", "valence_top_at": "M", "conduction_bottom_at": "M", "least_direct_gap_eV": 5.14, "band_gap_with_spin_orbit_eV": 5.12}, "ground_state": {"method": "r²SCAN", "program": "dft", "energy_above_hull_meV_per_atom": 0, "band_gap_eV": 4.01, "magnetic_order": "none"}, "notes_on_the_results": {"notes": ["The conduction bands are as low at Γ, to within 0.01 eV.", "The gap with spin–orbit coupling is HSE06's, less the 0.02 eV that the coupling takes from the gap in r²SCAN on this structure."], "on_the_method": {"known_error": "In our tests on 35 oxides of early transition metals to which it gave over 4 eV, HSE06's gap was always wider than the measured one, mostly an edge of absorption, by 1.0 eV on average."}}, "run_times": {"this_property": ["HSE06 single point with band energies (28 atoms, 18 k-points, bands at 2 k-points): 54 s on 16 vCPUs (Intel Xeon).", "r²SCAN+SOC single point with band energies (28 atoms, 48 k-points, with a search for the band edges over many further k-points): 86 s on 16 vCPUs (Intel Xeon).", "Together these used 37 vCPU-minutes.", "Of these, the runs added for a study of the band edges with spin–orbit coupling (methods run: r²SCAN+SOC) used 23 vCPU-minutes.", "A calculation may also rest on runs that weren't added for it."]}}